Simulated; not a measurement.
{"reaction": "MoI4 + SiH3N(CH3)2 → Mo(N(CH3)2)I3 + SiH3I", "what": "Exchange of ligands in the gas: I on Mo changes places with N(CH3)2 on the Si of SiH3N(CH3)2.", "about": "One reaction of two uncharged molecules in the gas. The first is a precursor for atomic layer or chemical vapour deposition, a fragment of one or the product of its earlier exchanges, and the other a co-reactant, etchant, by-product or radical that it may meet. Such reactions run where doses overlap, and are only analogues of those on a surface. The reaction was listed by rule, so the same pair may react faster in another way, and its molecules may never have been made. Each is taken as a monomer, though some, such as BH3 and many of Al's, dimerise. Formulas show which atoms are joined, and no multiple bonds.", "method": {"program": "PySCF 2.15.1, in Gaussian basis sets with density fitting. Elements beyond Kr have scalar-relativistic core potentials, and lighter ones no relativity.", "search": "The learned potential OrbMol-v2 searched each molecule's shapes, conformers and spins. It sought the path from random guesses with the bonds half made, and by drawing the free molecules together, and followed each saddle down on both sides. Isomers of one complex are taken to interconvert freely.", "structures": "The lowest few forms of each molecule and the lowest path's saddles were relaxed in ωB97X-D3(BJ), in def2-TZVP with def2-SVP on C and H. So were that path's intermediates, and the reactants' complex and the deepest one where the potential binds them by over 34 kJ/mol, in one whole spin. That functional also gave the harmonic vibrations (by finite differences), the dipoles, the Mayer bond orders and the Hirshfeld charges, whose free atoms are spherical, spin-restricted Hartree–Fock ones.", "energies": "Single points on those structures in def2-TZVPD, with no counterpoise correction. ωB97M-V is the main method, and each molecule has the spin that is lowest in it. Open shells are unrestricted, and so is a singlet saddle, pair's complex or molecule with a partly filled d shell, where ωB97X-D3(BJ) finds that lower. Those states were tested for stability only in that functional, from which the others start. The d⁰ molecules of Cr, Ru and Os were tested too, unless a doubt says otherwise, but are taken as open shells only where all four functionals prefer that by 8 kJ/mol or more, since exact exchange favours it. Other singlet molecules are restricted and untested. r²SCAN has no exact exchange, and usually puts barriers too low. Spin–orbit coupling is left out, but for the levels of free O, OH and halogen atoms, which are from separate first-order PBE0 runs in our DFT code.", "thermal_terms": "Ideal gases at 1 bar, of rigid rotors with unscaled harmonic vibrations, each in one conformer. The entropy of modes under about 100 cm⁻¹ is damped by Grimme's formula. All the methods share these terms.", "rates": "Transition-state theory from the free reactants over each saddle, with Eckart's tunnelling. That is in series with their meeting, as hard spheres 5 Å across, and with the products' parting, by detailed balance with such a meeting (or for a single product, with its falling apart at kT/h). They're forward rates, in the limit of high pressure, with any complex in a steady state. An error of 10 kJ/mol changes one eightfold at 300 °C. The shared entropies' error can be tenfold too, and isn't in the spread."}, "known_errors": ["Against measurements on small molecules, ωB97M-V missed three of our five marks. Its reaction enthalpies are off by 7 kJ/mol on average (8%) in 27 cases with no transition metal, which passed, and by 20 (24%) in 14 with one, which missed. Its 16 rates of abstraction are off threefold on average, which passed. Its 12 other rates are off twentyfold, and their changes between like cases by 106%, which missed. The worst are its only two of transition metals: Ti(NMe2)4 with NH3 is ten million times too slow, for no known reason, and Fe(CO)4 with H2, which changes spin, 20,000 times too fast. Its 20 activation energies are off by 7 kJ/mol (42%), which missed. In that order CCSD(T), which lacks that Ti case, is off by 6%, 16%, elevenfold, eightfold and 21%. Four more cases have no calculated rate. Nearly all the rates are of silanes and germanes, and none is of Mo, W, Ru, Rh or Ir, nor of an exchange between centres, a silylation, an addition to an oxo or a transfer of O.", "In 47 random cases with a rate, most of them small, a separate search from other random starts gave one over ten times higher in 1 (2%), by 300,000 times, and over ten times lower in 2.", "DFT refines only the potential's lowest saddle for a stage, unless that fails. "], "molecules": {"MoI4": {"spin": "triplet", "other_spins_over_it_kJ_mol": {"singlet, as one determinant that mixes spins (⟨S²⟩ is 1.01 in ωB97M-V), so the pure spin's gap can be twice this": {"ωB97M-V": 33.4, "PW6B95-D3(BJ)": 30.6, "PBE0-D3(BJ)": 33.5, "r²SCAN-D4": 39.8}}, "reacting_bonds": ["Mo–I 2.53 Å, order 1.28"], "charges_e": ["Mo +0.34"], "dipole_D": 0.0, "symmetry_number": 12}, "SiH3N(CH3)2": {"spin": "singlet", "reacting_bonds": ["Si–N 1.72 Å, order 1.11"], "charges_e": ["Si +0.34"], "dipole_D": 1.06, "symmetry_number": 1}, "Mo(N(CH3)2)I3": {"spin": "triplet", "other_spins_over_it_kJ_mol": {"singlet, as one determinant that mixes spins (⟨S²⟩ is 0.94 in ωB97M-V), so the pure spin's gap can be twice this": {"ωB97M-V": 31.2, "PW6B95-D3(BJ)": 26.9, "PBE0-D3(BJ)": 30.0, "r²SCAN-D4": 34.5}}, "reacting_bonds": ["Mo–N 1.85 Å, order 1.22"], "charges_e": ["Mo +0.44"], "dipole_D": 5.06, "symmetry_number": 1}, "SiH3I": {"spin": "singlet", "reacting_bonds": ["Si–I 2.42 Å, order 1.14"], "charges_e": ["Si +0.28"], "dipole_D": 1.18, "symmetry_number": 3}}, "reaction_enthalpy_at_298_K_kJ_mol": {"ωB97M-V": -18.5, "PW6B95-D3(BJ)": -3.6, "PBE0-D3(BJ)": -13.2, "r²SCAN-D4": -9.0, "range": "14.9 kJ/mol, 135% of their mean size", "signs": "agree"}, "of_which_zero_point_kJ_mol": -1.5, "reaction_entropy_at_298_K_J_mol_K": 8.6, "ωB97M-V_reaction_free_energy_at_1_bar_kJ_mol": {"100 °C": -21.8, "200 °C": -22.7, "300 °C": -23.8, "400 °C": -24.8}, "paths": [{"whole_spin": "triplet", "tries": 152, "path": "The lowest found. A lower one may exist.", "stages": [{"imaginary_mode_cm-1": "90i", "enthalpy_over_the_free_reactants_at_298_K_kJ_mol": {"ωB97M-V": 17.6, "PW6B95-D3(BJ)": 18.4, "PBE0-D3(BJ)": 15.4, "r²SCAN-D4": 36.7, "range": "21.3 kJ/mol, 97% of their mean size", "signs": "agree"}, "of_which_zero_point_kJ_mol": 5.9, "entropy_at_298_K_J_mol_K": -195.1, "parting": ["Mo–I 2.81 Å, order 0.61", "Si–N 2.25 Å, order 0.35"], "forming": ["Mo–N 2.02 Å, order 0.76", "Si–I 2.51 Å, order 0.88"], "charge_on_the_first_reactants_atoms_e": 0.02, "spin_on_them": 1.93, "structure_Å": "Mo 0.00 0.00 0.00; I 0.86 -2.10 1.23; I 0.68 1.59 1.95; I -0.43 -1.67 -2.21; I -2.51 0.46 0.10; C 1.08 2.40 -1.40; H 0.08 2.81 -1.18; H 1.39 2.79 -2.39; H 1.78 2.75 -0.63; N 1.03 0.93 -1.46; C 2.39 0.38 -1.50; H 2.36 -0.71 -1.64; H 2.94 0.81 -2.35; H 2.95 0.60 -0.58; Si -0.01 0.50 -3.41; H 1.34 0.84 -3.91; H -0.67 0.00 -4.66; H -0.92 1.57 -2.96"}], "lowest_complexes_found": [{"what": "the reactants' complex", "enthalpy_over_the_free_reactants_at_298_K_kJ_mol": {"ωB97M-V": -59.9, "PW6B95-D3(BJ)": -56.6, "PBE0-D3(BJ)": -54.4, "r²SCAN-D4": -32.7, "range": "27.2 kJ/mol, 53% of their mean size", "signs": "agree"}, "entropy_at_298_K_J_mol_K": -187.6, "parting": ["Mo–I 2.58 Å, order 1.16", "Si–N 1.81 Å, order 0.82"], "forming": ["Mo–N 2.36 Å, order 0.33", "Si–I 3.47 Å, order 0.05"], "charge_on_the_first_reactants_atoms_e": -0.07, "spin_on_them": 1.95}]}], "rates": {"°C": [100, 200, 300, 400], "log10_rate_constant_cm3_per_molecule_and_s": {"ωB97M-V": [-19.1, -18.4, -17.9, -17.5], "PW6B95-D3(BJ)": [-19.2, -18.4, -17.9, -17.5], "PBE0-D3(BJ)": [-18.8, -18.1, -17.7, -17.3], "r²SCAN-D4": [-21.7, -20.5, -19.6, -19.0], "range": [2.9, 2.4, 1.9, 1.7]}, "ωB97M-V_log10_chance_per_collision": [-9.5, -8.8, -8.4, -8.0], "ωB97M-V_limited_at_300_°C_by": "a saddle", "ωB97M-V_tunnelling_factor_at_the_highest_saddle": [1.0, 1.0, 1.0, 1.0]}, "run_times": ["search over shapes, conformers and spins, with the learned potential OrbMol-v2, 4 runs (5 to 13 atoms): 13 to 73 s each on 4 vCPUs (AMD EPYC, Intel Xeon).", "ωB97X-D3(BJ) relaxations and vibrations, and single points in four functionals, in PySCF (5 atoms): 7,653 s on 16 vCPUs (AMD EPYC).", "ωB97X-D3(BJ) relaxations and vibrations, and single points in four functionals, in PySCF, 2 runs (5 to 13 atoms): 50 to 245 s each on 4 vCPUs (AMD EPYC).", "ωB97X-D3(BJ) relaxations and vibrations, and single points in four functionals, in PySCF (13 atoms): 4,252 s on 8 vCPUs (AMD EPYC).", "search for a reaction's path, with the learned potential OrbMol-v2, 2 runs (18 atoms): 449 to 562 s each on 16 vCPUs (Intel Xeon).", "ωB97X-D3(BJ) saddle search and vibrations, and single points in four functionals, in PySCF (18 atoms): 7,214 s on 16 vCPUs (AMD EPYC).", "ωB97X-D3(BJ) relaxation of a complex, its vibrations, and single points in four functionals, in PySCF (18 atoms): 6,266 s on 16 vCPUs (Intel Xeon)."]}